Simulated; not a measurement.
{"formula": "Ba3InRhO6", "space_group": "R-3c", "property": "elastic stiffness", "method": {"name": "r²SCAN, from the stresses under strains of about 1% with the atoms relaxed, at 0 K", "program": "dft", "known_error": "In our tests of r²SCAN on semiconductors and insulators without moments, the bulk modulus was typically 6% from the measured one (167 crystals), and the shear modulus 4%, mostly too high (57)."}, "notes": ["The constants are the independent ones, in Voigt's notation, with x along a and y in the plane of a and b.", "The first three moduli are a polycrystal's, as Hill's means of Reuss's and Voigt's bounds, and they give the sound speeds and the Debye temperature. The hydrostatic bulk modulus is a single crystal's, in the limit of zero pressure. The minimum conductivity is Cahill's estimate of what vibrations alone would carry in the same solid fully disordered, at high temperature, and isn't the crystal's.", "An elastically stable crystal can still have unstable vibrations.", "The remaining notes are on the crystal's structure and ground state.", "The gap of an oxide of Zn, Cd, In or tetravalent Sn in r²SCAN is often half the real one."], "values": {"bulk_modulus_GPa": 111, "shear_modulus_GPa": 51.9, "young_modulus_GPa": 135, "poisson_ratio": 0.3, "elastically_stable": true, "elastic_constants_GPa": {"C11": 180, "C12": 80.9, "C13": 63.3, "C33": 231, "C44": 45.0, "C14": 5.9}, "density_g_per_cm3": 6.95, "hydrostatic_bulk_modulus_GPa": 111, "bulk_modulus_bounds_GPa": [111, 112], "shear_modulus_bounds_GPa": [50.4, 53.4], "universal_anisotropy_index": 0.3, "bulk_over_shear_modulus": 2.15, "young_moduli_along_x_y_z_GPa": [136, 136, 200], "linear_compressibilities_along_x_y_z_per_TPa": [3.21, 3.21, 2.57], "longitudinal_sound_speed_km_per_s": 5.1, "transverse_sound_speed_km_per_s": 2.73, "mean_sound_speed_km_per_s": 3.05, "debye_temperature_K": 362, "minimum_lattice_thermal_conductivity_W_per_m_K": 0.94}, "structure": {"cell": {"a": 10.16, "c": 11.635}, "sites": [["Ba", "18e", 0.3678, 0, 0.25], ["In", "6a", 0, 0, 0.25], ["Rh", "6b", 0, 0, 0], ["O", "36f", 0.018, 0.1647, 0.3843]], "relaxed_in": "r²SCAN", "starting_structure": "a guess, made by putting other elements into another crystal's structure, and relaxing or resizing it with learned potentials"}, "ground_state": {"method": "r²SCAN", "program": "dft", "energy_above_hull_meV_per_atom": 0, "magnetic_order": "none"}, "run_times": {"this_property": ["r²SCAN relaxation in a fixed cell for the elastic constants, 5 runs (22 atoms, 54 k-points): from 9 s (2 steps) to 22 s (4 steps) on 16 vCPUs (AMD EPYC), summing to 88 s."]}}